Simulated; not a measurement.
{"material": "Pm-3m HoTl(110) on P4/nmm Ba₂OTe(001)", "family": "metals on semiconductors and insulators", "design": {"substrate": "Ba2OTe", "film": "HoTl", "fit": 1}, "method": "One abrupt interface between two stoichiometric slabs in vacuum, at 0 K, with the film strained to the substrate. Indices are on the axes of each space group's standard setting. Each crystal was relaxed beforehand in r²SCAN+rVV10 in VASP. The learned potential PET-MAD ranked its faces and endings, and with D3 chose the arrangement, and but for magnetic metals and some other magnets set the film's thinning and inner displacements and each slab's far face, which DFT holds as they are. r²SCAN+rVV10 in our DFT code (PAW, 480 eV, dipole correction) relaxed up to 6 Å on each side of the interface, and the same atoms of each slab alone, for up to three pairs of endings. The values are those of the pair with the highest work of separation less the cost of its two cuts, which is the potential's less what the bare slabs gain in DFT. Band edges are those of the unstrained bulk crystals in HSE06, plus any spin–orbit shift from r²SCAN in VASP, lined up by the atoms' potentials in each slab's middle, and followed to the interface along any field there.", "check_against_measurements": {"summary": "The barriers were compared with published measurements on 249 pairs, whatever face was measured and with a pair's two barriers related by its measured gap, and were 0.45 eV off for electrons and 0.53 for holes (root mean square), with the largest misses on wide gaps. Their differences between two substrates under one metal beat predicting none, though for electrons only narrowly without the gaps of over 5 eV, but those between two metals on one substrate didn't: they were 0.44 eV off against 0.38, though 70% of those measured at 0.2 eV or more had the right sign. The works were compared with those of 62 pairs, mostly from liquid drops on ceramics or glass and then raised by 28% (the median by which the solid metals' calculated surface energies exceed their liquids' measured surface tensions), and were 0.76 J/m² too high on average, most of all on nitrides, SiC and diamond, and their differences were worse than predicting none (1.04 against 0.54 J/m²). The dipole is unchecked. Where two metals' barriers were calculated to differ by 0.65 eV or more, the measured difference was typically a third of that, so a ranking of metals is the calculation's, and may not hold in real contacts. The 25 electron barriers that were calculated at 0.6 eV or less, with 1.5 eV or more for holes, were 0.5 eV too low on average. About a fifth of the library was added after this comparison: most of its magnets, ordered alloys and semimetals, every crystal of over 24 atoms, and those with Pr, Nd or a noble gas. Eleven electron barriers with those metals, seven of them Cr's, were then 0.77 eV off, or 0.43 without Cr on BN, which was 2.2 eV too low. Three more were stopped unfinished.", "properties": {"electron barrier": {"bar": "missed, with an error in a change of substrate of 0.63 eV, against a bar of 0.40 and 1.31 for predicting no change", "least_change_taken_as_resolved": "0.65 eV"}, "hole barrier": {"bar": "missed, with an error in a change of substrate of 0.80 eV, against a bar of 0.40 and 1.71 for predicting no change", "least_change_taken_as_resolved": "0.8 eV"}}, "failed": {"a barrier's change between two metals on one substrate": "an error of 0.44 eV, against a bar of 0.40 and 0.38 for predicting no change", "work of separation": "an error in a change of 1.04 J/m², against a bar of 0.45 and 0.54 for predicting no change"}}, "known_limit": "Against measurements of liquid metals on crystals with a gap, this method's works of separation did worse than predicting no change. They are those of ideal, clean faces, and can be many times the measured ones, above all on diamond, SiC and nitrides. Where our DFT code holds a lanthanide's 4f shell in the core, it uses pslibrary's PAW files with an added f projector. That projector was set by agreement with VASP, so a repeat in VASP isn't wholly independent.", "warnings": ["The 4f electrons of Ho are held in the core, as for a trivalent atom, by pslibrary's PAW files with an added f projector that was set by agreement with VASP.", "Nothing tests how far the two crystals would react in time, or whether this interface could be grown. Other faces, endings or oxygen contents can give very different values."], "substrate": {"formula": "Ba2OTe", "space_group": "P4/nmm", "lattice_lengths_A": [5.042, 5.042, 9.982], "face": "(001)", "cells_in_the_ending": 1, "outer_planes_before_relaxing": "Ba, Te at 0.4 Å, O at 2.4 Å", "on_the_relaxed_bare_face": "each element's outermost atom lies at a depth of 0.0 Å for Ba, 0.3 Å for Te and 2.4 Å for O", "hse06_gap_eV": 2.42, "r2scan_rvv10_gap_without_spin_orbit_coupling_eV": 2.1, "spin_orbit_coupling_included": true, "bare_ionisation_energy_eV": 4.44, "bare_electron_affinity_eV": 2.03}, "film": {"formula": "HoTl", "space_group": "Pm-3m", "lattice_lengths_A": [3.731, 3.731, 3.731], "face": "(110)", "cells_in_the_ending": 1, "outer_planes_before_relaxing": "HoTl, HoTl at 2.6 Å", "on_the_relaxed_bare_face": "each element's outermost atom lies at a depth of 0.0 Å for Tl and 0.1 Å for Ho", "note": "The lattice lengths are the unstrained crystal's, and the bare levels the strained film's.", "bare_work_function_eV": 3.88}, "fit": "4 cells of HoTl(110) on 3 of Ba₂OTe(001), with [001] along [110], in 76.3 Å² and 88 atoms; the film is strained by +1.4% and −4.5% in the plane and +2.6% along its normal", "values": {"electron_barrier_eV": 0.56, "hole_barrier_eV": 1.86, "work_of_separation_J_per_m2": 0.65, "shortest_distance_across_A": 3.12, "interface_dipole_eV": 1.29}, "standard_errors": {}, "definitions": {"electron_barrier_eV": "The substrate's conduction edge less the Fermi level.", "hole_barrier_eV": "The Fermi level less the substrate's valence edge.", "work_of_separation_J_per_m2": "The energy to part the interface into two relaxed slabs, with the film still strained.", "shortest_distance_across_A": "The shortest distance between an atom of the substrate and one of the film.", "interface_dipole_eV": "How far joining raises the film's levels against the substrate's, from where a common vacuum level puts them."}, "search": ["the learned potential PET-MAD, with D3's dispersion, relaxed 32 placings, and has a work of separation of 0.69 J/m² for this one", "Ba₂OTe ends, before relaxing and in one cell of its face, in Ba, Te at 0.4 Å, O at 2.4 Å", "HoTl ends, before relaxing and in one cell of its face, in HoTl, HoTl at 2.6 Å", "the potential has no spin, and was given Y in place of Ho"], "other_endings": [], "bonding": "shortest distance across 3.12 Å (Ho–Te, the film's atom first); contacts within 1.17 times their covalent radii and 0.7 Å of both atoms' shortest: Ho–Te 2.6 per nm² at 3.12–3.15 Å, Ho–Ba 2.6 per nm² at 3.65–3.70 Å, Tl–Ba 5.2 per nm² at 3.65–4.04 Å", "structure": {"cell_A": [[5.042, 5.042, 0.0], [-10.083, 5.042, 0.0], [0.0, 0.0, 44.8]], "symbols": "Ba Te O Ba Ba O Te Ba Ba Te O Ba Ba O Te Ba Ba Te O Ba Ba O Te Ba Ba Te O Ba Ba O Te Ba Ba Te O Ba Ba O Te Ba Ba Te O Ba Ba O Te Ba Ho Tl Ho Tl Ho Tl Ho Tl Ho Tl Ho Tl Ho Tl Ho Tl Ho Tl Ho Tl Ho Tl Ho Tl Ho Tl Ho Tl Ho Tl Ho Tl Ho Tl Ho Tl Ho Tl Ho Tl", "substrate_atoms": 48, "positions_from_the_learned_potential_A": [[-5.04, 7.57, 6.92], [-2.52, 5.04, 7.25], [-5.04, 7.57, 9.3], [-5.05, 5.04, 10.21], [-2.53, 7.56, 10.21], [-2.52, 5.04, 11.09], [-5.04, 7.56, 13.17], [-2.52, 5.04, 13.53], [-5.04, 7.56, 16.84], [-2.52, 5.04, 17.19], [-5.04, 7.56, 19.28], [-5.05, 5.03, 20.14], [-2.52, 7.56, 20.14], [-2.58, 5.09, 21.05], [-5.07, 7.57, 23.17], [-2.55, 5.05, 23.46], [0.0, 2.52, 6.92], [-7.56, 5.04, 7.25], [0.0, 2.53, 9.3], [5.04, 5.04, 10.21], [2.51, 2.52, 10.21], [-7.56, 5.04, 11.09], [0.0, 2.52, 13.17], [-7.56, 5.04, 13.53], [0.0, 2.52, 16.84], [-7.56, 5.04, 17.19], [0.0, 2.52, 19.28], [0.01, 0.01, 20.14], [-7.57, 7.55, 20.14], [-7.53, 5.0, 21.1], [-0.05, 2.56, 23.01], [-7.57, 5.04, 23.5], [-5.04, 2.52, 6.92], [2.52, 5.04, 7.25], [-5.04, 2.53, 9.3], [-0.01, 5.04, 10.21], [-2.53, 2.52, 10.21], [2.52, 5.04, 11.09], [-5.04, 2.52, 13.17], [2.52, 5.04, 13.53], [-5.04, 2.52, 16.84], [2.52, 5.04, 17.19], [-5.04, 2.52, 19.28], [-0.01, 5.03, 20.15], [-2.51, 2.52, 20.15], [2.54, 5.01, 20.94], [0.08, 7.46, 23.17], [2.55, 5.0, 23.37], [-8.48, 5.91, 37.71], [-2.81, 7.8, 37.88], [-6.59, 4.04, 34.97], [-4.7, 9.71, 34.98], [-8.49, 5.93, 32.24], [-2.82, 7.83, 32.24], [-6.47, 3.91, 29.61], [-4.71, 9.52, 29.46], [-8.04, 5.5, 27.13], [-2.39, 7.34, 26.71], [0.34, 7.17, 37.71], [0.98, 4.02, 37.88], [2.23, 5.3, 34.97], [-0.92, 5.93, 34.98], [0.34, 7.2, 32.24], [0.97, 4.04, 32.24], [2.31, 5.21, 29.38], [-0.75, 5.86, 29.43], [0.65, 6.89, 26.22], [1.43, 3.51, 26.53], [-5.96, 8.44, 37.71], [-5.33, 5.28, 37.88], [-4.07, 6.56, 34.97], [-7.22, 7.19, 34.98], [-5.97, 8.46, 32.24], [-5.34, 5.3, 32.24], [-3.96, 6.44, 29.5], [-7.03, 7.19, 29.47], [-5.47, 7.96, 26.25], [-4.85, 4.89, 26.71], [-2.18, 4.65, 37.71], [-1.55, 1.5, 37.88], [-0.29, 2.78, 34.97], [-3.44, 3.41, 34.98], [-2.18, 4.67, 32.24], [-1.55, 1.52, 32.24], [-0.14, 2.62, 29.56], [-3.37, 3.23, 29.42], [-1.7, 4.19, 27.01], [-1.01, 1.07, 26.54]], "relaxed_positions_A": [[-5.04, 7.57, 6.92], [-2.52, 5.04, 7.25], [-5.04, 7.57, 9.3], [-5.05, 5.04, 10.21], [-2.53, 7.56, 10.21], [-2.52, 5.04, 11.09], [-5.04, 7.56, 13.17], [-2.52, 5.04, 13.53], [-5.04, 7.56, 16.84], [-2.52, 5.04, 17.19], [-5.04, 7.56, 19.28], [-5.05, 5.04, 20.17], [-2.52, 7.56, 20.17], [-2.58, 5.09, 21.08], [-5.07, 7.58, 23.22], [-2.52, 5.02, 23.5], [0.0, 2.52, 6.92], [-7.56, 5.04, 7.25], [0.0, 2.53, 9.3], [5.04, 5.04, 10.21], [2.51, 2.52, 10.21], [-7.56, 5.04, 11.09], [0.0, 2.52, 13.17], [-7.56, 5.04, 13.53], [0.0, 2.52, 16.84], [-7.56, 5.04, 17.19], [0.0, 2.52, 19.28], [0.01, 0.01, 20.17], [-7.58, 7.55, 20.17], [-7.53, 5.0, 21.12], [-0.03, 2.55, 22.95], [-7.6, 5.07, 23.54], [-5.04, 2.52, 6.92], [2.52, 5.04, 7.25], [-5.04, 2.53, 9.3], [-0.01, 5.04, 10.21], [-2.53, 2.52, 10.21], [2.52, 5.04, 11.09], [-5.04, 2.52, 13.17], [2.52, 5.04, 13.53], [-5.04, 2.52, 16.84], [2.52, 5.04, 17.19], [-5.04, 2.52, 19.28], [-0.01, 5.03, 20.17], [-2.51, 2.52, 20.17], [2.53, 5.02, 20.99], [0.06, 7.48, 23.23], [2.54, 5.02, 23.43], [-8.42, 5.86, 37.65], [-2.75, 7.74, 37.82], [-6.53, 3.98, 34.91], [-4.64, 9.66, 34.92], [-8.43, 5.88, 32.18], [-2.75, 7.77, 32.18], [-6.41, 3.86, 29.56], [-4.66, 9.51, 29.48], [-8.09, 5.53, 27.13], [-2.43, 7.39, 26.77], [0.4, 7.12, 37.65], [1.04, 3.96, 37.82], [2.29, 5.24, 34.91], [-0.86, 5.88, 34.92], [0.4, 7.14, 32.18], [1.03, 3.99, 32.18], [2.38, 5.15, 29.29], [-0.68, 5.82, 29.45], [0.6, 6.94, 26.29], [1.38, 3.52, 26.57], [-5.9, 8.38, 37.65], [-5.27, 5.22, 37.82], [-4.01, 6.5, 34.91], [-7.16, 7.14, 34.92], [-5.91, 8.4, 32.18], [-5.28, 5.25, 32.18], [-3.92, 6.42, 29.53], [-7.02, 7.15, 29.48], [-5.48, 7.98, 26.28], [-4.89, 4.93, 26.78], [-2.12, 4.6, 37.65], [-1.48, 1.44, 37.82], [-0.23, 2.72, 34.91], [-3.38, 3.35, 34.92], [-2.12, 4.62, 32.18], [-1.49, 1.47, 32.18], [-0.13, 2.62, 29.55], [-3.32, 3.18, 29.45], [-1.74, 4.24, 27.03], [-1.03, 1.13, 26.56]], "largest_force_eV_per_A": 0.029}, "run_times": ["structure search with the learned potential PET-MAD and D3 (88 atoms): 115 s on 16 vCPUs (AMD EPYC).", "r²SCAN+rVV10 potentials and edges of a bulk crystal in our DFT code (8 atoms): 6 s on 16 vCPUs (AMD EPYC).", "HSE06 band edges of a bulk crystal in our DFT code (8 atoms): 8 s on 16 vCPUs (AMD EPYC).", "r²SCAN+rVV10 relaxation of a slab in our DFT code, 3 runs (40 to 88 atoms): 45 to 360 s each on 16 vCPUs (AMD EPYC, Intel Xeon).", "r²SCAN+rVV10 single point of a slab in our DFT code, 3 runs (40 to 88 atoms): 77 to 580 s each on 16 vCPUs (Intel Xeon)."]}